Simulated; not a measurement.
{"formula": "Cs3Al2P3", "space_group": "P2_1/m", "property": "Bader charges", "method": {"name": "r²SCAN+rVV10, with Bader's analysis of the density", "program": "our DFT code", "known_error": "In our tests on over 100 crystals, our DFT code's and VASP's mean charges of an element differed by 0.01 e in the median, and by about 0.3 e at most, in perchlorates, where our DFT code's match a calculation with all the electrons."}, "notes": ["Sites are numbered by element in the order of the structure's list, and are given only where an element's atoms differ by 0.05 e or more.", "A Bader charge is not an oxidation state: in a salt it's usually smaller, and in an alloy it also counts how the atoms share the space.", "Our own script averages the atoms' charges, and gives any maximum of the density on a bond between two like atoms of a non-metal or metalloid to those atoms.", "The remaining notes are on the crystal's structure and ground state.", "The gap in r²SCAN+rVV10 is typically 20 to 30% too narrow, by our tests."], "values": {"mean_charges_e": {"Cs": 0.72, "Al": 2.13, "P": -2.14}, "charges_of_unlike_sites_e": {"P1": -2.27, "P2": -2.08, "P3": -2.08}, "mean_basin_volumes_Å3": {"Cs": 35.4, "Al": 6.6, "P": 38.2}}, "structure": {"cell": {"a": 7.932, "b": 5.881, "c": 10.639, "beta": 109.47}, "sites": [["Cs", "2e", 0.0264, 0.25, 0.1463], ["Cs", "2e", 0.3486, 0.25, 0.9395], ["Cs", "2e", 0.9629, 0.25, 0.5954], ["Al", "4f", 0.4903, 0.5, 0.3512], ["P", "2e", 0.3338, 0.25, 0.4652], ["P", "2e", 0.6645, 0.25, 0.2726], ["P", "2e", 0.7025, 0.25, 0.8072]], "relaxed_in": "r²SCAN+rVV10", "starting_structure": "a guess, made by putting other elements into another crystal's structure, and relaxing or resizing it with learned potentials"}, "ground_state": {"method": "r²SCAN+rVV10", "program": "our DFT code", "energy_above_hull_meV_per_atom": 0, "magnetic_order": "none"}, "run_times": {"this_property": ["Our DFT code, r²SCAN+rVV10 single point with Bader charges (16 atoms, 96 k-points): 19 s on 16 vCPUs (Intel Xeon)."]}}